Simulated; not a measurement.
{"property": "binding of a point defect to a dislocation", "host": "Rh", "host_structure": "fcc", "dislocation": "1/2⟨110⟩ 60° dislocation", "burgers_vector": "1/2⟨110⟩, 2.67 Å long", "line": "⟨110⟩", "glide_plane": "{111}", "defect": "Ga in place of Rh", "series": ["Substitutes for Rh, and its vacancy, at the 1/2⟨110⟩ 60° dislocation in Rh, by defect", "Ga in place of Rh at the dislocations of Rh, by dislocation", "Substitutional Ga at the 1/2⟨110⟩ 60° dislocation in fcc elements, by host"], "definition": "The defect's energy in the perfect crystal less that at its best place found at the core, each over the same cell without it, so that a positive value means attraction. The defect is defined by the atoms added and removed, and may take any shape.", "cell": "A periodic cell of 630 atoms, 8.0 Å long along the line, has two straight dislocations of opposite sign. Each lies 24 Å from the nearest other, and the cell was strained to cancel its mean normal stresses across the line, which leaves shear stresses of up to 1.8 GPa. Like dislocations repeat every 41 Å on a glide plane, which makes a split or spread core narrower than a lone one. One dislocation takes the defect.", "method": "Plane-wave PAW DFT in our DFT code, at 0 K, with no vibrations or spin–orbit coupling. Every run has a cutoff of 330 eV (the middle of its fade, and below the program's default for many elements), with our DFT code's larger frozen core for Rh, and Gaussian smearing of 0.25 eV. PBEsol relaxed the structures, at its own lattice. The values in r²SCAN and RPBE are single points on those, scaled to each one's own volume. Each supercell's energy follows our DFT code's search for lower electronic states, magnetic ones included. The reference is a perfect supercell of 243 atoms with the same length along the line. Forces are under 0.02 eV/Å, with the atoms over 11 Å across the line from the defect held, on a 1×1×2 k-mesh that is shifted by a quarter step. Half-shifted meshes of 2×3×8 and 3×3×8 in the two cells, run from the same moments with no new search, change PBEsol's binding by +0.02 eV, which is added to each method's value. They also decide between places within 0.08 eV.", "search": "At the core the learned potential PET-MAD made 42 relaxations, from unlike sites and from random leaps. DFT relaxed 5 structures: the lowest of those and some sites picked for their strain or bonding. The perfect crystal was searched likewise, with 1 in DFT.", "known_errors": "This kind of calculation narrowly missed its check against measurements. r²SCAN gave 9 of 13 bindings within a factor of 1.5 (median error 18%), while H in Al, N in Fe, O in Ta and Ag in Al were 36 to 70% too weak. Differences between like cases had 13 of 16 signs right, but a median error of 53%, where 50% was allowed. That covers only the hosts Al, Fe, Ni, Cu, Ag, Ta and W. In a test with embedded-atom potentials, this cell bound a vacancy 15% more strongly in Al and 26% more strongly in Cu than a cell over twice as wide. In 5 DFT repeats, a line at least half as long again changed the binding by 0.015 eV (3%) on average. In 11 random cases, a search twice as wide and from another seed changed none by over 0.03 eV (3%). On nine bindings in Al, Cu, Mo and W, eight of them in smaller cells, r²SCAN in VASP differed by 0.012 eV (2%) on average, and by at most 0.035 eV (9%). On 27 in Al, Nb and Ta it differed by 0.029 eV (4%) on average, and most for Fe, whose moments differed too: by 0.12 eV (14%) in Ta, and by 0.23 eV in Nb, where our DFT code found no binding. In 58 tests of r²SCAN, PBEsol and RPBE on small cells, these settings gave forces within 0.5% of those at 600 eV with the default cores.", "binding_energy_eV": {"PBEsol": 0.31, "r²SCAN": 0.28, "RPBE": 0.25}, "agreement": "All find attraction. They span 0.06 eV, or 21% of their mean size.", "by_place": {"about": "PBEsol's binding at each unlike place that it relaxed, on the relaxations' mesh, plus the finer meshes' change of the best place's binding. So the other rows can be 0.1 eV off.", "columns": ["x from the core's middle (Å)", "y", "the clean site's volume (% over the crystal's)", "nearest atoms", "binding (eV)"], "rows": [[-2.9, -0.9, -2.5, "11 Rh at 2.51–2.76 Å", 0.31], [-2.7, 1.3, 7.3, "12 Rh at 2.57–3.00 Å", 0.29], [6.0, -0.8, -0.8, "11 Rh at 2.48–2.75 Å", 0.28], [-4.4, -3.1, -3.2, "12 Rh at 2.58–2.75 Å", 0.05], [3.1, -11.9, -0.2, "12 Rh at 2.66–2.70 Å", 0.01, "between the dislocations"]]}, "structures_in_PBEsol": {"about": "Of the main states. Atoms are given in Å from the guest, with z along the line, and at the core y normal to {111}. The crystal's nearest neighbours are 2.67 Å apart. A Löwdin charge depends on its basis, and suits only a comparison of the two places.", "clean_core": {"atoms_unlike_the_crystal's_by_common_neighbour_analysis_in_2.67_ang_of_line": {"hcp": 7, "other": 3}}, "at_the_core": {"ang_from_the_core's_middle": 3.0, "side": "the extra half-plane's (compressed)", "clean_site's_Voronoi_volume_percent_over_the_crystal's": -2.5, "nearest_atoms": "11 Rh at 2.51–2.76 Å", "ang_off_its_site": 0.03, "host_atoms_that_moved_over_0.3_bonds": 0, "Lowdin_charge_e": -0.7, "moment_added_to_the_cell_muB": 0.0, "atoms": ["Ga 0.00 0.00 0.00", "Rh -2.13 0.04 -1.33", "Rh 2.17 0.02 1.29", "Rh -2.15 0.03 1.34", "Rh 0.20 2.20 -1.25", "Rh 2.16 0.02 -1.36", "Rh 0.73 -2.22 1.22", "Rh 0.24 2.23 1.43", "Rh -1.49 -2.21 -0.08", "Rh 0.00 -0.04 2.70", "Rh 0.01 -0.06 -2.73", "Rh 0.74 -2.22 -1.45", "Rh -2.33 2.29 0.08", "Rh 2.72 2.25 0.10", "Rh 2.96 -2.19 -0.15", "Rh -1.49 -2.19 2.59", "Rh -1.49 -2.19 -2.75"]}, "in_the_perfect_crystal": {"nearest_atoms": "12 Rh at 2.67–2.68 Å", "ang_off_its_site": 0.0, "host_atoms_that_moved_over_0.3_bonds": 0, "Lowdin_charge_e": -0.69, "moment_added_to_the_cell_muB": 0.0, "atoms": ["Ga 0.00 0.00 0.00", "Rh 0.00 0.00 -2.67", "Rh 0.00 0.00 2.67", "Rh 0.77 -2.19 1.34", "Rh -0.77 2.19 -1.34", "Rh -0.77 2.19 1.34", "Rh 0.77 -2.19 -1.34", "Rh -2.32 0.00 1.34", "Rh 2.32 0.00 -1.34", "Rh -2.32 0.00 -1.34", "Rh -1.55 -2.19 0.00", "Rh 1.55 2.19 0.00", "Rh 2.32 0.00 1.34", "Rh -1.54 -2.18 -2.67", "Rh 1.54 2.18 2.67", "Rh -1.54 -2.18 2.67", "Rh 1.54 2.18 -2.67", "Rh -3.08 2.18 0.00", "Rh 3.08 -2.18 0.00"]}}, "run_times": ["PBEsol relaxation of the host alone in the dipole's cell, with a search for lower electronic states, in our DFT code (630 atoms): 153 s on one H200.", "a search of a defect's sites and shapes, with the learned potential PET-MAD, 2 runs (243 to 630 atoms): 145 to 219 s each on 16 vCPUs (AMD EPYC).", "PBEsol relaxation of the defect in the dipole's cell, with a search for lower electronic states, in our DFT code (630 atoms): 153 s on one H100.", "PBEsol relaxation of the defect in the dipole's cell, with a search for lower electronic states, in our DFT code, 4 runs (630 atoms): 134 to 140 s each on one H200.", "PBEsol single point of the host alone in the dipole's cell, on a finer mesh, in our DFT code (630 atoms): 138 s on one H200.", "PBEsol single point of the defect in the dipole's cell, on a finer mesh, in our DFT code, 2 runs (630 atoms): 179 to 186 s each on one H100.", "PBEsol single point of the defect in the dipole's cell, on a finer mesh, in our DFT code (630 atoms): 135 s on one H200.", "r²SCAN single point of the defect in the dipole's cell, with a search for lower electronic states, in our DFT code (630 atoms): 237 s on one H200.", "r²SCAN single point of the host alone in the dipole's cell, with a search for lower electronic states, in our DFT code (630 atoms): 235 s on one H200.", "RPBE single point of the defect in the dipole's cell, with a search for lower electronic states, in our DFT code (630 atoms): 139 s on one H200.", "RPBE single point of the host alone in the dipole's cell, with a search for lower electronic states, in our DFT code (630 atoms): 135 s on one H200.", "PBEsol relaxation of the host alone in the perfect supercell, with a search for lower electronic states, in our DFT code (243 atoms): 627 s on 16 vCPUs (AMD EPYC).", "PBEsol relaxation of the defect in the perfect supercell, with a search for lower electronic states, in our DFT code (243 atoms): 787 s on 16 vCPUs (AMD EPYC).", "PBEsol single point of the host alone in the perfect supercell, on a finer mesh, in our DFT code (243 atoms): 26 s on one H100.", "PBEsol single point of the defect in the perfect supercell, on a finer mesh, in our DFT code (243 atoms): 24 s on one H200.", "r²SCAN single point of the defect in the perfect supercell, with a search for lower electronic states, in our DFT code (243 atoms): 1,542 s on 16 vCPUs (AMD EPYC).", "r²SCAN single point of the host alone in the perfect supercell, with a search for lower electronic states, in our DFT code (243 atoms): 1,103 s on 16 vCPUs (AMD EPYC).", "RPBE single point of the defect in the perfect supercell, with a search for lower electronic states, in our DFT code (243 atoms): 724 s on 16 vCPUs (AMD EPYC).", "RPBE single point of the host alone in the perfect supercell, with a search for lower electronic states, in our DFT code (243 atoms): 514 s on 16 vCPUs (AMD EPYC)."]}